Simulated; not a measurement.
{"formula": "TlBa3US6", "space_group": "R-3c", "property": "orbital make-up of the electronic states", "method": {"name": "r²SCAN+rVV10, with Löwdin's projections of the states", "program": "our DFT code", "known_error": "In our tests on 61 crystals, our DFT code and VASP agreed within 0.05 eV on a centre and 1 point on a share nine times in ten, but another choice of orbitals often changes a share by 10 to 60% of itself, and typically moves a centre by 0.1 eV, or by 0.3 for an early metal's d and 0.7 for a metal's p."}, "notes": ["Our DFT code projects the states on free atoms' orbitals, made orthogonal by Löwdin's method, and our own script averages over energy, so counts and shares are approximate.", "A shell's centre is the mean energy of the middle 80% of its filled states, over all its element's atoms, and its marks are the means around their 10% and 90% points. Its count includes its share of the bonds, so a formally empty shell has one too.", "In reality the 5f states of U are much changed by spin–orbit coupling and by correlation, which are left out, so their figures are only a rough guide.", "The shares of the highest filled and the lowest empty state are means over any states that are degenerate with them. Those within 0.3 eV can differ, since a flatter band nearby can outweigh that state.", "The rest of the states lies in shells that aren't named, such as most elements' outer s, or in no orbital, as between the atoms. Most metals' empty p shells aren't projected on, so their neighbours' counts and shares take in part of that weight.", "The empty d shell of Ba is projected on for the shares, and not for the counts.", "The d shells of Ba and U are wide enough to take in part of the neighbours' states, so their weight in the filled states can be too high.", "These states are calculated without spin–orbit coupling, which would split Ba 5p and Tl 6p.", "The remaining notes are on the crystal's structure and ground state.", "A partly filled 5f shell has several states in r²SCAN, and a calculation can end in one that is up to 0.1 eV per atom above the lowest, with another gap and another ranking of the magnetic orders.", "The ground state's moments on uranium are the spins alone, without the orbital moments that spin–orbit coupling brings. The real moments on uranium, and their order, may be quite different, or they may vanish.", "r²SCAN puts the filled 5f levels of uranium too high and the empty ones too low, so the real gap may be much wider than r²SCAN's.", "With spin–orbit coupling a gap in r²SCAN+rVV10 is usually too narrow, so it needn't be nearer the real one than the gap without.", "r²SCAN+rVV10 can choose the wrong magnetic order, or give one to a crystal that really has none."], "values": {"filled_shells": {"Tl 6s": {"electrons_per_atom": 1.9, "centre_eV": -4.05, "lower_mark_eV": -5.4, "upper_mark_eV": -0.4}, "Tl 6p": {"electrons_per_atom": 1.0, "centre_eV": null, "lower_mark_eV": null, "upper_mark_eV": -1.6}, "Ba 5p": {"electrons_per_atom": 6.0, "centre_eV": -12.51, "lower_mark_eV": -13.1, "upper_mark_eV": -11.3}, "U 6d": {"electrons_per_atom": 2.8, "centre_eV": null, "lower_mark_eV": null, "upper_mark_eV": -2.0}, "U 5f": {"electrons_per_atom": 2.8, "centre_eV": -1.04, "lower_mark_eV": -2.2, "upper_mark_eV": -0.1}, "S 3p": {"electrons_per_atom": 4.9, "centre_eV": -1.99, "lower_mark_eV": -3.2, "upper_mark_eV": -0.9}}, "shares_within_0.3_eV_of_the_valence_band_top_percent": {"U 5f": 73, "S 3p": 17, "Tl 6s": 7, "Ba 5d": 1, "the rest": 1}, "shares_within_0.3_eV_of_the_conduction_band_bottom_percent": {"U 5f": 67, "S 3p": 21, "Ba 5d": 6, "Tl 6p": 1, "the rest": 4}, "shares_of_the_highest_filled_state_percent": {"U 5f": 41, "S 3p": 41, "Tl 6s": 14, "Ba 5d": 2, "the rest": 2}, "shares_of_the_lowest_empty_state_percent": {"U 5f": 70, "S 3p": 16, "Ba 5d": 9, "the rest": 4}}, "structure": {"cell": {"a": 12.04, "c": 15.295}, "sites": [["Tl", "6a", 0, 0, 0.25], ["Ba", "18e", 0.3656, 0, 0.25], ["U", "6b", 0, 0, 0], ["S", "36f", 0.0265, 0.191, 0.4021]], "relaxed_in": "r²SCAN+rVV10", "starting_structure": "a guess, made by putting other elements into another crystal's structure, and relaxing or resizing it with learned potentials"}, "ground_state": {"method": "r²SCAN+rVV10", "program": "our DFT code", "energy_above_hull_meV_per_atom": 0, "magnetic_order": "antiferromagnetic"}, "notes_on_the_results": {"notes": ["Part of Tl 6p lies far down, among the s bands, which pull its lower mark down to −12.3 eV, and can pull its centre too, which comes out at −4.02 eV, so neither is given as a value.", "Part of U 6d lies far down, among the s bands, which pull its lower mark down to −12.2 eV, and can pull its centre too, which comes out at −4.82 eV, so neither is given as a value.", "Energies are from the valence-band top, and states are counted down to −12 eV, or −17 for Tl 6s, Tl 6p, Ba 5p, U 6d and S 3p. A shell may have gaps between its marks, so its centre is a mean and needn't be a level. Weight in a distant band can pull a mark far out, and the centre too.", "The highest energy at which Ba 5p holds most of the states is −12.20 eV, with no empty range between that and the next filled states.", "The remaining notes are on the crystal's structure and ground state.", "The spins lie 7.4 Å or more apart and hardly couple, so they would be paramagnetic at all but the lowest temperatures."]}, "run_times": {"this_property": ["Our DFT code, r²SCAN+rVV10 single point with density of states, 2 runs (22 atoms, 3×3×3 k-mesh, 7×7×7 k-mesh for the density of states, spin-polarised): 63 s to 2.8 min each on 16 vCPUs.", "Of these, the runs added for the analysis of the shells (methods run: r²SCAN+rVV10) used 17 vCPU-minutes.", "Of these, the runs added for the analysis of the band edges (methods run: r²SCAN+rVV10) used 44 vCPU-minutes.", "A calculation may also rest on runs that weren't added for it."]}}